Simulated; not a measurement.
{"series": "Wet etching by H₃PO₄ with H₃O⁺, with 3 further water molecules: Si(OH)₃ bound to SiH₃ through a bridge", "what_changes": "the bridge", "about": "These values are gathered from the members' own records, and the series may have further members that aren't given here. A pair of members is compared in the methods that have both. The methods disagree on it if two put it in opposite orders, each by more than any stated margin, and it's otherwise too close to tell if one is within that margin. Signs are counted likewise. A percentage is null where the mean size is within the margin. Agreement between methods doesn't show that they're right.", "quantities": [{"quantity": "the free-energy barrier at 25 °C, in kJ/mol, as the largest rise from the separate reactants, their complex or an intermediate", "methods_and_checks": ["Each cluster is a free molecule, whose name gives the bond that breaks after a dash, or as atoms 1 and 2 of its SMILES, and one step's rate isn't a film's etch rate. The functionals' values are def2-TZVPD single points by PySCF 2.15.1, in SMD water unless another continuum is named, on B3LYP-D4's structures, which a learned potential proposed, and with B3LYP-D4's vibrations. Any CCSD(T) is Psi4 1.11's DLPNO, with MP2's correction to the basis limit and ωB97M-V's solvation. The separate reactants are the cluster alone, and the etchant with its waters, each at 1 mol/L but for water, which is pure. Every method's barrier is along the path whose top is the lowest found by ωB97M-V, though it may start from a minimum beside that path, and every method's highest free energy is on that same path, which needn't be the lowest by the other methods. These calculations missed their check against measurements. ωB97M-V's barriers are 13 kJ/mol (17%) off on average for molecules in water, and order 49 of 53 clearly different pairs rightly, but its differences are about as far off as the measured ones are large. Against films' etch rates it's 27 kJ/mol (30%) off for Si, Ge and their compounds, and 44 (54%) too low for metals' oxides. It orders only 24 of 35 clear pairs of films rightly, and wrongly makes nitride faster than silica in dilute HF, and Ge slower than Si in H₂O₂.", "The etchant's parts start together, and the cost of bringing them together from a dilute bath is left out."], "members": [{"member": "Si(OH)₃–OSiH₃", "note": "Associative. Its zero leaves out the coming together of H₃PO₄ and H₃O⁺ from a dilute bath, whose free energy is +10 kJ/mol by ωB97M-V at 1 mol/L, from three waters round each. Its record lists a doubt.", "ωB97M-V": 81.1, "PBE0-D3(BJ)": 79.1, "r²SCAN-D4": 76.3, "LC-ωPBE-D3(BJ)": 81.4, "ωB97M-V in C-PCM": 102.1}, {"member": "Si(OH)₃–NHSiH₃", "note": "Associative. Its zero leaves out the coming together of H₃PO₄ and H₃O⁺ from a dilute bath, whose free energy is +10 kJ/mol by ωB97M-V at 1 mol/L, from three waters round each.", "ωB97M-V": 45.9, "PBE0-D3(BJ)": 40.6, "r²SCAN-D4": 39.7, "LC-ωPBE-D3(BJ)": 48.6, "ωB97M-V in C-PCM": 54.5}, {"member": "Si(OH)₃–N(SiH₃)₂", "note": "Associative. Its zero leaves out the coming together of H₃PO₄ and H₃O⁺ from a dilute bath, whose free energy is +10 kJ/mol by ωB97M-V at 1 mol/L, from three waters round each.", "ωB97M-V": 63.7, "PBE0-D3(BJ)": 66.8, "r²SCAN-D4": 65.6, "LC-ωPBE-D3(BJ)": 70.0, "ωB97M-V in C-PCM": 64.2}], "agreement": {"margin": 4.0, "all methods": {"on_each_member's_sign": {"agree": 3, "disagree": 0}, "on_each_pair's_order": {"agree": 3, "disagree": 0}}, "PBE0-D3(BJ) against ωB97M-V": {"on_each_member's_sign": {"agree": 3, "disagree": 0}, "on_each_pair's_order": {"agree": 3, "disagree": 0}, "mean_difference": -1.4, "mean_absolute_difference_as_percent_of_the_mean_size": 5.5, "mean_absolute_difference_in_changes_between_members_as_percent_of_their_mean_size": 23.9}, "r²SCAN-D4 against ωB97M-V": {"on_each_member's_sign": {"agree": 3, "disagree": 0}, "on_each_pair's_order": {"agree": 3, "disagree": 0}, "mean_difference": -3.03, "mean_absolute_difference_as_percent_of_the_mean_size": 6.8, "mean_absolute_difference_in_changes_between_members_as_percent_of_their_mean_size": 23.0}, "LC-ωPBE-D3(BJ) against ωB97M-V": {"on_each_member's_sign": {"agree": 3, "disagree": 0}, "on_each_pair's_order": {"agree": 3, "disagree": 0}, "mean_difference": 3.1, "mean_absolute_difference_as_percent_of_the_mean_size": 4.9, "mean_absolute_difference_in_changes_between_members_as_percent_of_their_mean_size": 17.0}, "ωB97M-V in C-PCM against ωB97M-V": {"on_each_member's_sign": {"agree": 3, "disagree": 0}, "on_each_pair's_order": {"agree": 3, "disagree": 0}, "mean_difference": 10.0, "mean_absolute_difference_as_percent_of_the_mean_size": 15.8, "mean_absolute_difference_in_changes_between_members_as_percent_of_their_mean_size": 58.2}}}, {"quantity": "the path's highest free energy above the separate reactants at 25 °C, in kJ/mol", "methods_and_checks": ["Each cluster is a free molecule, whose name gives the bond that breaks after a dash, or as atoms 1 and 2 of its SMILES, and one step's rate isn't a film's etch rate. The functionals' values are def2-TZVPD single points by PySCF 2.15.1, in SMD water unless another continuum is named, on B3LYP-D4's structures, which a learned potential proposed, and with B3LYP-D4's vibrations. Any CCSD(T) is Psi4 1.11's DLPNO, with MP2's correction to the basis limit and ωB97M-V's solvation. The separate reactants are the cluster alone, and the etchant with its waters, each at 1 mol/L but for water, which is pure. Every method's barrier is along the path whose top is the lowest found by ωB97M-V, though it may start from a minimum beside that path, and every method's highest free energy is on that same path, which needn't be the lowest by the other methods. These calculations missed their check against measurements. ωB97M-V's barriers are 13 kJ/mol (17%) off on average for molecules in water, and order 49 of 53 clearly different pairs rightly, but its differences are about as far off as the measured ones are large. Against films' etch rates it's 27 kJ/mol (30%) off for Si, Ge and their compounds, and 44 (54%) too low for metals' oxides. It orders only 24 of 35 clear pairs of films rightly, and wrongly makes nitride faster than silica in dilute HF, and Ge slower than Si in H₂O₂.", "The etchant's parts start together, and the cost of bringing them together from a dilute bath is left out."], "members": [{"member": "Si(OH)₃–OSiH₃", "ωB97M-V": 81.1, "PBE0-D3(BJ)": 79.1, "r²SCAN-D4": 76.3, "LC-ωPBE-D3(BJ)": 81.4, "ωB97M-V in C-PCM": 102.1}, {"member": "Si(OH)₃–NHSiH₃", "ωB97M-V": 45.9, "PBE0-D3(BJ)": 40.6, "r²SCAN-D4": 39.7, "LC-ωPBE-D3(BJ)": 48.6, "ωB97M-V in C-PCM": 54.5}, {"member": "Si(OH)₃–N(SiH₃)₂", "ωB97M-V": 63.7, "PBE0-D3(BJ)": 66.8, "r²SCAN-D4": 65.6, "LC-ωPBE-D3(BJ)": 70.0, "ωB97M-V in C-PCM": 64.2}], "agreement": {"margin": 4.0, "all methods": {"on_each_member's_sign": {"agree": 3, "disagree": 0}, "on_each_pair's_order": {"agree": 3, "disagree": 0}}, "PBE0-D3(BJ) against ωB97M-V": {"on_each_member's_sign": {"agree": 3, "disagree": 0}, "on_each_pair's_order": {"agree": 3, "disagree": 0}, "mean_difference": -1.4, "mean_absolute_difference_as_percent_of_the_mean_size": 5.5, "mean_absolute_difference_in_changes_between_members_as_percent_of_their_mean_size": 23.9}, "r²SCAN-D4 against ωB97M-V": {"on_each_member's_sign": {"agree": 3, "disagree": 0}, "on_each_pair's_order": {"agree": 3, "disagree": 0}, "mean_difference": -3.03, "mean_absolute_difference_as_percent_of_the_mean_size": 6.8, "mean_absolute_difference_in_changes_between_members_as_percent_of_their_mean_size": 23.0}, "LC-ωPBE-D3(BJ) against ωB97M-V": {"on_each_member's_sign": {"agree": 3, "disagree": 0}, "on_each_pair's_order": {"agree": 3, "disagree": 0}, "mean_difference": 3.1, "mean_absolute_difference_as_percent_of_the_mean_size": 4.9, "mean_absolute_difference_in_changes_between_members_as_percent_of_their_mean_size": 17.0}, "ωB97M-V in C-PCM against ωB97M-V": {"on_each_member's_sign": {"agree": 3, "disagree": 0}, "on_each_pair's_order": {"agree": 3, "disagree": 0}, "mean_difference": 10.0, "mean_absolute_difference_as_percent_of_the_mean_size": 15.8, "mean_absolute_difference_in_changes_between_members_as_percent_of_their_mean_size": 58.2}}}]}